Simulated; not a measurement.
{"material": "Fm-3m BaSe(100) on F-43m LuNiSb(110)", "family": "junctions of semiconductors and insulators", "design": {"substrate": "LuNiSb", "film": "BaSe", "fit": 1}, "method": "One abrupt interface between two stoichiometric slabs in vacuum, at 0 K, with the film strained to the substrate. Indices are on the axes of each space group's standard setting. Each crystal was relaxed beforehand in r²SCAN+rVV10 in VASP. The learned potential PET-MAD ranked its faces and endings, and with D3 chose the arrangement, and but for magnetic metals and some other magnets set the film's thinning and inner displacements and each slab's far face, which DFT holds as they are. r²SCAN+rVV10 in our DFT code (PAW, 480 eV, dipole correction) relaxed up to 6 Å on each side of the interface, and the same atoms of each slab alone, for up to three pairs of endings. The values are those of the pair with the highest work of separation less the cost of its two cuts, which is the potential's less what the bare slabs gain in DFT. Band edges are those of the unstrained bulk crystals in HSE06, plus any spin–orbit shift from r²SCAN in VASP, lined up by the atoms' potentials in each slab's middle, and followed to the interface along any field there.", "check_against_measurements": {"summary": "The valence offsets were compared with published measurements on 103 pairs, whatever face was measured, and the conduction offsets on 40, many of them derived from measured gaps. They were 0.91 and 0.93 eV off (root mean square). Half of the valence offsets were within 0.38 eV, but 19 missed by over 1 eV, and the worst by 3.9 eV. Sorted afterwards, those with a face that is said to be made neutral by a partly filled plane, or with a warning of a field, did no better than predicting no change, and those with a gap of over 6 eV were about 1.2 eV off. The work and the dipole are unchecked. About a fifth of the library was added after this comparison: most of its magnets, ordered alloys and semimetals, every crystal of over 24 atoms, and those with Pr, Nd or a noble gas.", "properties": {"valence offset": {"bar": "missed, with a mean error in a change of 0.92 eV, against a bar of 0.35 and 1.76 for predicting no change", "least_change_taken_as_resolved": "0.95 eV"}, "conduction offset": {"bar": "missed, with a mean error in a change of 0.70 eV, against a bar of 0.35 and 1.42 for predicting no change", "least_change_taken_as_resolved": "0.95 eV"}}}, "known_limit": "Where our DFT code holds a lanthanide's 4f shell in the core, it uses pslibrary's PAW files with an added f projector. That projector was set by agreement with VASP, so a repeat in VASP isn't wholly independent. Our DFT code often warns that a k-mesh, which is shifted off Γ, lacks the crystal's symmetry. For 107 bulk crystals with that warning, the HSE06 gaps were within 0.1 eV of VASP's. Its effect on the slabs is untested.", "warnings": ["The 4f electrons of Lu are held in the core, as for a trivalent atom, by pslibrary's PAW files with an added f projector that was set by agreement with VASP.", "Nothing tests how far the two crystals would react in time, or whether this interface could be grown. Other faces, endings or oxygen contents can give very different values."], "caution": "Some of these results are doubtful; see the notes after them.", "substrate": {"formula": "LuNiSb", "space_group": "F-43m", "lattice_lengths_A": [6.199, 6.199, 6.199], "face": "(110)", "cells_in_the_ending": 1, "outer_planes_before_relaxing": "LuNiSb, LuNiSb at 2.2 Å", "on_the_relaxed_bare_face": "each element's outermost atom lies at a depth of 0.0 Å for Sb, 0.2 Å for Lu and 0.3 Å for Ni", "hse06_gap_eV": 0.34, "r2scan_rvv10_gap_without_spin_orbit_coupling_eV": 0.32, "spin_orbit_coupling_included": true, "bare_ionisation_energy_eV": 3.83, "bare_electron_affinity_eV": 3.48}, "film": {"formula": "BaSe", "space_group": "Fm-3m", "lattice_lengths_A": [6.609, 6.609, 6.609], "face": "(100)", "cells_in_the_ending": 1, "outer_planes_before_relaxing": "BaSe, BaSe at 3.3 Å", "on_the_relaxed_bare_face": "each element's outermost atom lies at a depth of 0.0 Å for Se and 0.0 Å for Ba", "note": "The lattice lengths are the unstrained crystal's, and the bare levels the strained film's.", "hse06_gap_eV": 2.67, "r2scan_rvv10_gap_without_spin_orbit_coupling_eV": 2.31, "spin_orbit_coupling_included": true, "bare_ionisation_energy_eV": 4.85, "bare_electron_affinity_eV": 2.18}, "fit": "6 cells of BaSe(100) on 5 of LuNiSb(110), with [01-3] along [1-11], in 135.8 Å² and 237 atoms; the film is strained by +4.9% and −1.1% in the plane and −0.4% along its normal", "values": {"valence_offset_eV": -2.56, "conduction_offset_eV": -0.24, "work_of_separation_J_per_m2": 0.75, "shortest_distance_across_A": 2.53, "interface_dipole_eV": -1.54, "alignment": "staggered (type II), with the lower conduction edge in BaSe and the higher valence edge in LuNiSb"}, "standard_errors": {"valence_offset_eV": 0.2, "conduction_offset_eV": 0.2, "interface_dipole_eV": 0.2}, "definitions": {"valence_offset_eV": "The film's valence edge less the substrate's.", "conduction_offset_eV": "The film's conduction edge less the substrate's.", "work_of_separation_J_per_m2": "The energy to part the interface into two relaxed slabs, with the film still strained.", "shortest_distance_across_A": "The shortest distance between an atom of the substrate and one of the film.", "interface_dipole_eV": "How far joining raises the film's levels against the substrate's, from where a common vacuum level puts them.", "standard_errors": "Rough allowances for tied endings, a field in a slab, charge in r²SCAN's bands or a semimetal's gap on the k-mesh. They aren't statistical, and leave out the method's own error."}, "search": ["the learned potential PET-MAD, with D3's dispersion, relaxed 32 placings, and has a work of separation of 0.84 J/m² for this one", "LuNiSb ends, before relaxing and in one cell of its face, in LuNiSb, LuNiSb at 2.2 Å", "BaSe ends, before relaxing and in one cell of its face, in BaSe, BaSe at 3.3 Å"], "other_endings": [], "bonding": "shortest distance across 2.53 Å (Se–Ni, the film's atom first); contacts within 1.17 times their covalent radii and 0.7 Å of both atoms' shortest: Se–Ni 1.5 per nm² at 2.53–2.57 Å, Se–Lu 4.4 per nm² at 2.80–3.21 Å, Ba–Ni 2.2 per nm² at 3.04–3.48 Å, Ba–Sb 5.2 per nm² at 3.27–3.87 Å, Ba–Lu 1.5 per nm² at 3.48–3.67 Å", "structure": {"cell_A": [[-8.766, 6.199, 0.0], [-4.383, -12.397, 0.0], [0.0, 0.0, 56.0]], "symbols": "Lu Ni Sb Lu Ni Sb Lu Ni Sb Lu Ni Sb Lu Ni Sb Lu Ni Sb Lu Ni Sb Lu Ni Sb Lu Ni Sb Lu Ni Sb Lu Ni Sb Lu Ni Sb Lu Ni Sb Lu Ni Sb Lu Ni Sb Lu Ni Sb Lu Ni Sb Lu Ni Sb Lu Ni Sb Lu Ni Sb Lu Ni Sb Lu Ni Sb Lu Ni Sb Lu Ni Sb Lu Ni Sb Lu Ni Sb Lu Ni Sb Lu Ni Sb Lu Ni Sb Lu Ni Sb Lu Ni Sb Lu Ni Sb Lu Ni Sb Lu Ni Sb Lu Ni Sb Lu Ni Sb Lu Ni Sb Lu Ni Sb Lu Ni Sb Lu Ni Sb Lu Ni Sb Lu Ni Sb Lu Ni Sb Lu Ni Sb Lu Ni Sb Lu Ni Sb Lu Ni Sb Lu Ni Sb Lu Ni Sb Lu Ni Sb Lu Ni Sb Lu Ni Sb Lu Ni Sb Lu Ni Sb Lu Ni Sb Ba Se Ba Se Ba Se Ba Se Ba Se Ba Se Ba Se Ba Se Ba Se Ba Se Ba Se Ba Se Ba Se Ba Se Ba Se Ba Se Ba Se Ba Se Ba Se Ba Se Ba Se Ba Se Ba Se Ba Se Ba Se Ba Se Ba Se Ba Se Ba Se Ba Se Ba Se Ba Se Ba Se Ba Se Ba Se Ba Se", "substrate_atoms": 165, "positions_from_the_learned_potential_A": [[-8.77, -6.18, 7.49], [-6.57, -1.6, 7.64], [-8.77, -3.08, 7.4], [-6.57, -3.1, 9.66], [-8.77, -4.67, 9.69], [-6.57, -6.19, 9.68], [-8.77, -6.2, 11.88], [-6.57, -1.55, 11.87], [-8.77, -3.1, 11.87], [-6.57, -3.1, 14.06], [-8.77, -4.65, 14.06], [-6.57, -6.2, 14.06], [-8.77, -0.0, 16.25], [-6.57, -1.55, 16.25], [-8.77, -3.1, 16.25], [-6.57, -3.1, 18.44], [-8.77, -4.65, 18.44], [-6.57, -6.2, 18.44], [-8.77, -6.2, 20.63], [-6.57, -1.55, 20.63], [-8.77, -3.1, 20.63], [-6.57, -3.1, 22.83], [-8.77, -4.65, 22.83], [-6.57, -6.2, 22.83], [-8.77, -6.2, 25.03], [-6.58, -1.55, 25.03], [-8.76, -3.1, 25.01], [-6.61, -3.09, 27.22], [-8.79, -4.68, 27.24], [-6.62, -6.15, 27.24], [-8.93, -6.33, 29.63], [-6.6, -1.57, 29.49], [-8.79, -3.1, 29.43], [-8.77, 0.01, 7.49], [-6.57, 4.6, 7.64], [-8.77, 3.12, 7.4], [-6.57, 3.09, 9.66], [-8.77, 1.53, 9.69], [-6.57, 0.01, 9.68], [-8.77, -0.0, 11.88], [-6.57, 4.65, 11.87], [-8.77, 3.09, 11.87], [-6.57, 3.1, 14.06], [-8.77, 1.55, 14.06], [-6.57, -0.0, 14.06], [-8.77, 6.2, 16.25], [-6.57, 4.65, 16.25], [-8.77, 3.1, 16.25], [-6.57, 3.1, 18.44], [-8.77, 1.55, 18.44], [-6.57, -0.0, 18.44], [-8.77, -0.0, 20.63], [-6.57, 4.65, 20.63], [-8.77, 3.1, 20.63], [-6.57, 3.1, 22.83], [-8.77, 1.55, 22.83], [-6.57, -0.0, 22.83], [-8.75, -0.0, 25.03], [-10.95, -7.75, 25.01], [-8.76, 3.09, 25.0], [-6.57, 3.08, 27.19], [-8.75, 1.53, 27.21], [-6.58, -0.01, 27.32], [-8.76, 0.16, 29.62], [-6.64, 4.62, 29.25], [-8.77, 3.23, 29.33], [-4.38, -6.18, 7.49], [-2.19, -1.6, 7.64], [-4.38, -3.08, 7.4], [-2.19, -3.1, 9.66], [-4.38, -4.67, 9.69], [-2.19, -6.19, 9.68], [-4.38, -6.2, 11.88], [-2.19, -1.55, 11.87], [-4.38, -3.1, 11.87], [-2.19, -3.1, 14.06], [-4.38, -4.65, 14.06], [-2.19, -6.2, 14.06], [-4.38, -0.0, 16.25], [-2.19, -1.55, 16.25], [-4.38, -3.1, 16.25], [-2.19, -3.1, 18.44], [-4.38, -4.65, 18.44], [-2.19, -6.2, 18.44], [-4.38, -6.2, 20.63], [-2.19, -1.55, 20.63], [-4.38, -3.1, 20.63], [-2.19, -3.1, 22.83], [-4.38, -4.65, 22.83], [-10.96, 0.0, 22.83], [-4.39, -6.21, 25.01], [-2.19, -1.54, 25.01], [-4.39, -3.11, 25.01], [-2.17, -3.09, 27.18], [-4.38, -4.67, 27.14], [-10.94, 0.05, 27.22], [-4.38, -6.16, 29.48], [-2.16, -1.54, 29.36], [-4.4, -3.13, 29.23], [-4.38, 0.01, 7.49], [-6.57, -7.8, 7.64], [-8.77, -9.28, 7.4], [-6.57, -9.3, 9.66], [-4.38, 1.53, 9.69], [-2.19, 0.01, 9.68], [-4.38, -0.0, 11.88], [-6.57, -7.75, 11.87], [-4.38, 3.09, 11.87], [-6.57, -9.3, 14.06], [-4.38, 1.55, 14.06], [-2.19, -0.0, 14.06], [-8.77, -6.2, 16.25], [-6.57, -7.75, 16.25], [-4.38, 3.1, 16.25], [-6.57, -9.3, 18.44], [-4.38, 1.55, 18.44], [-2.19, -0.0, 18.44], [-4.38, -0.0, 20.63], [-6.57, -7.75, 20.63], [-4.38, 3.1, 20.63], [-6.57, -9.3, 22.83], [-4.38, 1.55, 22.83], [-2.19, 0.0, 22.83], [-4.39, -0.02, 25.03], [-6.58, -7.74, 25.0], [-4.39, 3.08, 25.0], [-6.59, -9.29, 27.17], [-4.38, 1.49, 27.22], [-2.18, 0.01, 27.23], [-4.34, -0.07, 29.54], [-6.63, -7.76, 29.21], [-4.38, 3.02, 29.37], [-4.38, -12.38, 7.49], [-10.96, -1.6, 7.64], [-4.38, -9.28, 7.4], [-10.96, -3.1, 9.66], [-4.38, -10.87, 9.69], [-10.96, -6.19, 9.68], [-8.77, 6.19, 11.88], [-10.96, -1.55, 11.87], [-4.38, -9.3, 11.87], [-10.96, -3.1, 14.06], [-4.38, -10.85, 14.06], [-10.96, -6.2, 14.06], [-4.38, -6.2, 16.25], [-10.96, -1.55, 16.25], [-4.38, -9.3, 16.25], [-10.96, -3.1, 18.44], [-4.38, -10.85, 18.44], [-10.96, -6.2, 18.44], [0.0, 0.0, 20.63], [-10.96, -1.55, 20.63], [-4.38, -9.3, 20.63], [-10.96, -3.1, 22.83], [-4.38, -10.85, 22.83], [-10.96, -6.2, 22.83], [-8.77, 6.19, 25.01], [-10.95, -1.54, 25.0], [-4.38, -9.3, 24.99], [-10.93, -3.07, 27.18], [-4.38, -10.85, 27.16], [-10.94, -6.17, 27.21], [-4.35, -12.16, 29.49], [-10.88, -1.49, 29.26], [-4.35, -9.14, 29.25], [-2.39, 0.14, 48.57], [-7.87, 5.31, 48.6], [-7.86, 5.31, 45.37], [-2.39, 0.15, 45.36], [-2.39, 0.15, 42.07], [-7.87, 5.31, 42.07], [-7.87, 5.31, 38.78], [-2.39, 0.15, 38.78], [-2.38, 0.14, 35.51], [-7.97, 5.13, 35.57], [-7.77, 4.93, 32.45], [-2.11, -0.1, 31.39], [-4.58, -6.05, 48.57], [-10.06, -0.89, 48.6], [-10.06, -0.89, 45.37], [-4.59, -6.05, 45.36], [-4.58, -6.05, 42.07], [-10.06, -0.88, 42.07], [-10.06, -0.88, 38.78], [-4.58, -6.05, 38.78], [-4.58, -6.08, 35.54], [-10.13, -1.08, 35.53], [-10.61, -1.62, 32.28], [-4.53, -6.13, 32.28], [-6.77, -1.92, 48.57], [-3.49, -2.95, 48.6], [-3.48, -2.95, 45.37], [-6.78, -1.92, 45.36], [-6.78, -1.92, 42.07], [-3.49, -2.95, 42.07], [-3.49, -2.95, 38.78], [-6.78, -1.92, 38.78], [-6.71, -1.75, 35.47], [-3.46, -2.94, 35.44], [-2.97, -3.17, 32.2], [-5.97, -1.25, 31.83], [-8.96, 2.21, 48.57], [-5.68, 1.18, 48.6], [-5.67, 1.18, 45.37], [-8.97, 2.22, 45.36], [-8.97, 2.22, 42.07], [-5.68, 1.18, 42.07], [-5.68, 1.18, 38.78], [-8.97, 2.22, 38.78], [-9.03, 2.01, 35.56], [-5.58, 1.33, 35.45], [-5.91, 1.8, 32.28], [-9.01, 1.26, 32.39], [-8.96, -8.12, 48.57], [-5.68, -9.15, 48.6], [-5.67, -9.15, 45.37], [-8.97, -8.11, 45.36], [-8.97, -8.12, 42.07], [-5.68, -9.15, 42.07], [-5.68, -9.15, 38.78], [-8.97, -8.12, 38.78], [-8.87, -7.92, 35.54], [-5.78, -9.15, 35.47], [-6.1, -9.16, 32.12], [-8.88, -7.25, 32.39], [-11.16, -3.99, 48.57], [-7.87, -5.02, 48.6], [-7.86, -5.02, 45.37], [-11.16, -3.98, 45.36], [-11.16, -3.98, 42.07], [-7.87, -5.02, 42.07], [-7.87, -5.02, 38.78], [-11.16, -3.98, 38.78], [-11.25, -4.14, 35.5], [-7.75, -4.79, 35.45], [-7.17, -4.41, 32.24], [-11.91, -4.49, 32.35]], "relaxed_positions_A": [[-8.77, -6.18, 7.49], [-6.57, -1.6, 7.64], [-8.77, -3.08, 7.4], [-6.57, -3.1, 9.66], [-8.77, -4.67, 9.69], [-6.57, -6.19, 9.68], [-8.77, -6.2, 11.88], [-6.57, -1.55, 11.87], [-8.77, -3.1, 11.87], [-6.57, -3.1, 14.06], [-8.77, -4.65, 14.06], [-6.57, -6.2, 14.06], [-8.77, 0.0, 16.25], [-6.57, -1.55, 16.25], [-8.77, -3.1, 16.25], [-6.57, -3.1, 18.44], [-8.77, -4.65, 18.44], [-6.57, -6.2, 18.44], [-8.77, -6.2, 20.63], [-6.57, -1.55, 20.63], [-8.77, -3.1, 20.63], [-6.57, -3.1, 22.83], [-8.77, -4.65, 22.83], [-6.57, -6.2, 22.83], [-8.77, -6.21, 25.03], [-6.58, -1.55, 25.03], [-8.76, -3.11, 25.0], [-6.62, -3.07, 27.23], [-8.79, -4.69, 27.21], [-6.61, -6.14, 27.22], [-8.88, -6.34, 29.54], [-6.6, -1.51, 29.48], [-8.8, -3.09, 29.43], [-8.77, 0.01, 7.49], [-6.57, 4.6, 7.64], [-8.77, 3.12, 7.4], [-6.57, 3.09, 9.66], [-8.77, 1.53, 9.69], [-6.57, 0.01, 9.68], [-8.77, -0.0, 11.88], [-6.57, 4.65, 11.87], [-8.77, 3.09, 11.87], [-6.57, 3.1, 14.06], [-8.77, 1.55, 14.06], [-6.57, 0.0, 14.06], [-8.77, 6.2, 16.25], [-6.57, 4.65, 16.25], [-8.77, 3.1, 16.25], [-6.57, 3.1, 18.44], [-8.77, 1.55, 18.44], [-6.57, 0.0, 18.44], [-8.77, 0.0, 20.63], [-6.57, 4.65, 20.63], [-8.77, 3.1, 20.63], [-6.57, 3.1, 22.83], [-8.77, 1.55, 22.83], [-6.57, 0.0, 22.83], [-8.75, -0.0, 25.04], [-10.96, -7.74, 25.0], [-8.76, 3.09, 25.0], [-6.55, 3.07, 27.16], [-8.75, 1.51, 27.21], [-6.57, -0.01, 27.3], [-8.73, 0.16, 29.55], [-6.6, 4.62, 29.2], [-8.75, 3.24, 29.32], [-4.38, -6.18, 7.49], [-2.19, -1.6, 7.64], [-4.38, -3.08, 7.4], [-2.19, -3.1, 9.66], [-4.38, -4.67, 9.69], [-2.19, -6.19, 9.68], [-4.38, -6.2, 11.88], [-2.19, -1.55, 11.87], [-4.38, -3.1, 11.87], [-2.19, -3.1, 14.06], [-4.38, -4.65, 14.06], [-2.19, -6.2, 14.06], [-4.38, 0.0, 16.25], [-2.19, -1.55, 16.25], [-4.38, -3.1, 16.25], [-2.19, -3.1, 18.44], [-4.38, -4.65, 18.44], [-2.19, -6.2, 18.44], [-4.38, -6.2, 20.63], [-2.19, -1.55, 20.63], [-4.38, -3.1, 20.63], [-2.19, -3.1, 22.83], [-4.38, -4.65, 22.83], [-10.96, 0.0, 22.83], [-4.39, -6.21, 25.02], [-2.19, -1.55, 25.0], [-4.39, -3.11, 25.01], [-2.18, -3.08, 27.18], [-4.39, -4.67, 27.14], [-10.95, 0.06, 27.23], [-4.41, -6.16, 29.45], [-2.18, -1.54, 29.3], [-4.41, -3.13, 29.24], [-4.38, 0.01, 7.49], [-6.57, -7.8, 7.64], [-8.77, -9.28, 7.4], [-6.57, -9.3, 9.66], [-4.38, 1.53, 9.69], [-2.19, 0.01, 9.68], [-4.38, -0.0, 11.88], [-6.57, -7.75, 11.87], [-4.38, 3.09, 11.87], [-6.57, -9.3, 14.06], [-4.38, 1.55, 14.06], [-2.19, 0.0, 14.06], [-8.77, -6.2, 16.25], [-6.57, -7.75, 16.25], [-4.38, 3.1, 16.25], [-6.57, -9.3, 18.44], [-4.38, 1.55, 18.44], [-2.19, 0.0, 18.44], [-4.38, 0.0, 20.63], [-6.57, -7.75, 20.63], [-4.38, 3.1, 20.63], [-6.57, -9.3, 22.83], [-4.38, 1.55, 22.83], [-2.19, 0.0, 22.83], [-4.4, -0.03, 25.02], [-6.58, -7.74, 24.99], [-4.39, 3.08, 24.99], [-6.59, -9.31, 27.15], [-4.38, 1.47, 27.2], [-2.2, -0.0, 27.19], [-4.32, -0.08, 29.5], [-6.62, -7.79, 29.15], [-4.37, 3.01, 29.34], [-4.38, -12.38, 7.49], [-10.96, -1.6, 7.64], [-4.38, -9.28, 7.4], [-10.96, -3.1, 9.66], [-4.38, -10.87, 9.69], [-10.96, -6.19, 9.68], [-8.77, 6.19, 11.88], [-10.96, -1.55, 11.87], [-4.38, -9.3, 11.87], [-10.96, -3.1, 14.06], [-4.38, -10.85, 14.06], [-10.96, -6.2, 14.06], [-4.38, -6.2, 16.25], [-10.96, -1.55, 16.25], [-4.38, -9.3, 16.25], [-10.96, -3.1, 18.44], [-4.38, -10.85, 18.44], [-10.96, -6.2, 18.44], [0.0, 0.0, 20.63], [-10.96, -1.55, 20.63], [-4.38, -9.3, 20.63], [-10.96, -3.1, 22.83], [-4.38, -10.85, 22.83], [-10.96, -6.2, 22.83], [-8.76, 6.19, 25.01], [-10.95, -1.54, 25.0], [-4.38, -9.29, 24.99], [-10.93, -3.09, 27.17], [-4.38, -10.87, 27.14], [-10.95, -6.17, 27.21], [-4.45, -12.22, 29.38], [-10.93, -1.51, 29.22], [-4.36, -9.16, 29.24], [-2.38, 0.16, 48.58], [-7.86, 5.33, 48.61], [-7.86, 5.33, 45.38], [-2.39, 0.17, 45.37], [-2.39, 0.16, 42.07], [-7.87, 5.33, 42.07], [-7.87, 5.33, 38.78], [-2.39, 0.16, 38.78], [-2.38, 0.16, 35.5], [-7.94, 5.15, 35.58], [-7.83, 5.04, 32.43], [-2.12, -0.08, 31.41], [-4.58, -6.04, 48.58], [-10.06, -0.87, 48.61], [-10.05, -0.87, 45.38], [-4.58, -6.03, 45.37], [-4.58, -6.03, 42.07], [-10.06, -0.87, 42.07], [-10.06, -0.87, 38.78], [-4.58, -6.03, 38.78], [-4.57, -6.07, 35.52], [-10.12, -1.05, 35.54], [-10.54, -1.57, 32.23], [-4.54, -6.18, 32.25], [-6.77, -1.91, 48.58], [-3.48, -2.94, 48.61], [-3.48, -2.94, 45.38], [-6.77, -1.9, 45.37], [-6.77, -1.9, 42.07], [-3.48, -2.93, 42.07], [-3.48, -2.93, 38.78], [-6.77, -1.9, 38.78], [-6.69, -1.74, 35.42], [-3.46, -2.94, 35.48], [-3.0, -3.15, 32.2], [-6.02, -1.31, 31.93], [-8.96, 2.23, 48.58], [-5.67, 1.19, 48.61], [-5.67, 1.2, 45.38], [-8.96, 2.23, 45.37], [-8.96, 2.23, 42.07], [-5.67, 1.2, 42.07], [-5.67, 1.2, 38.78], [-8.96, 2.23, 38.78], [-9.02, 2.04, 35.54], [-5.57, 1.35, 35.45], [-5.96, 1.77, 32.23], [-9.05, 1.3, 32.4], [-8.96, -8.1, 48.58], [-5.67, -9.14, 48.61], [-5.67, -9.13, 45.38], [-8.96, -8.1, 45.37], [-8.96, -8.1, 42.07], [-5.67, -9.13, 42.07], [-5.67, -9.13, 38.78], [-8.96, -8.1, 38.78], [-8.88, -7.92, 35.51], [-5.78, -9.14, 35.51], [-6.08, -9.21, 32.13], [-8.92, -7.27, 32.31], [-11.15, -3.97, 48.58], [-7.86, -5.0, 48.61], [-7.86, -5.0, 45.38], [-11.16, -3.97, 45.37], [-11.15, -3.97, 42.07], [-7.87, -5.0, 42.07], [-7.87, -5.0, 38.78], [-11.15, -3.97, 38.78], [-11.22, -4.1, 35.52], [-7.74, -4.81, 35.47], [-7.16, -4.39, 32.19], [-11.87, -4.38, 32.46]], "largest_force_eV_per_A": 0.038}, "notes_on_the_results": {"warnings": ["In r²SCAN's narrower gaps the two crystals' bands overlap, so charge that passes between them may make the offsets too small."]}, "run_times": ["structure search with the learned potential PET-MAD and D3 (237 atoms): 349 s on 16 vCPUs (AMD EPYC).", "r²SCAN+rVV10 potentials and edges of a bulk crystal in our DFT code (3 atoms): 5 s on 16 vCPUs (AMD EPYC).", "HSE06 band edges of a bulk crystal in our DFT code (3 atoms): 75 s on 16 vCPUs (AMD EPYC).", "r²SCAN+rVV10 potentials and edges of a bulk crystal in our DFT code (2 atoms): 7 s on 16 vCPUs (Intel Xeon).", "HSE06 band edges of a bulk crystal in our DFT code (2 atoms): 6 s on 16 vCPUs (AMD EPYC).", "r²SCAN+rVV10 relaxation of a slab in our DFT code (237 atoms): 6,216 s on 60 vCPUs (AMD EPYC).", "r²SCAN+rVV10 single point of a slab in our DFT code (237 atoms): 5,518 s on 60 vCPUs (Intel Xeon).", "r²SCAN+rVV10 relaxation of a slab in our DFT code (165 atoms): 4,357 s on 16 vCPUs (Intel Xeon).", "r²SCAN+rVV10 single point of a slab in our DFT code (165 atoms): 1,437 s on 16 vCPUs (AMD EPYC).", "r²SCAN+rVV10 relaxation of a slab in our DFT code (72 atoms): 50 s on 16 vCPUs (AMD EPYC).", "r²SCAN+rVV10 single point of a slab in our DFT code (72 atoms): 63 s on 16 vCPUs (AMD EPYC)."]}